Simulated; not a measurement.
{"material": "Fm-3m HgF₂(100) on Fm-3m MnSe(100)", "family": "junctions of semiconductors and insulators", "design": {"substrate": "MnSe", "film": "HgF2", "fit": 1}, "method": "One abrupt interface between two stoichiometric slabs in vacuum, at 0 K, with the film strained to the substrate. Indices are on the axes of each space group's standard setting. Each crystal was relaxed beforehand in r²SCAN+rVV10 in VASP. The learned potential PET-MAD ranked its faces and endings, and with D3 chose the arrangement, and but for magnetic metals and some other magnets set the film's thinning and inner displacements and each slab's far face, which DFT holds as they are. r²SCAN+rVV10 in our DFT code (PAW, 480 eV, dipole correction) relaxed up to 6 Å on each side of the interface, and the same atoms of each slab alone, for up to three pairs of endings. The values are those of the pair with the highest work of separation less the cost of its two cuts, which is the potential's less what the bare slabs gain in DFT. Band edges are those of the unstrained bulk crystals in HSE06, plus any spin–orbit shift from r²SCAN in VASP, lined up by the atoms' potentials in each slab's middle, and followed to the interface along any field there.", "check_against_measurements": {"summary": "The valence offsets were compared with published measurements on 103 pairs, whatever face was measured, and the conduction offsets on 40, many of them derived from measured gaps. They were 0.91 and 0.93 eV off (root mean square). Half of the valence offsets were within 0.38 eV, but 19 missed by over 1 eV, and the worst by 3.9 eV. Sorted afterwards, those with a face that is said to be made neutral by a partly filled plane, or with a warning of a field, did no better than predicting no change, and those with a gap of over 6 eV were about 1.2 eV off. The work and the dipole are unchecked. About a fifth of the library was added after this comparison: most of its magnets, ordered alloys and semimetals, every crystal of over 24 atoms, and those with Pr, Nd or a noble gas.", "properties": {"valence offset": {"bar": "missed, with a mean error in a change of 0.92 eV, against a bar of 0.35 and 1.76 for predicting no change", "least_change_taken_as_resolved": "0.95 eV"}, "conduction offset": {"bar": "missed, with a mean error in a change of 0.70 eV, against a bar of 0.35 and 1.42 for predicting no change", "least_change_taken_as_resolved": "0.95 eV"}}}, "known_limit": "Our DFT code often warns that a k-mesh, which is shifted off Γ, lacks the crystal's symmetry. For 107 bulk crystals with that warning, the HSE06 gaps were within 0.1 eV of VASP's. Its effect on the slabs is untested.", "warnings": ["HSE06 can miss a magnet's gap by over 1 eV. It makes those of iron(III)'s and chromium(III)'s oxides too wide, and those of manganese(II)'s compounds too narrow.", "Nothing tests how far the two crystals would react in time, or whether this interface could be grown. Other faces, endings or oxygen contents can give very different values."], "caution": "Some of these results are doubtful; see the notes after them.", "substrate": {"formula": "MnSe", "space_group": "Fm-3m", "lattice_lengths_A": [5.398, 5.398, 5.398], "face": "(100)", "cells_in_the_ending": 1, "outer_planes_before_relaxing": "Mn₂Se₂, Mn₂Se₂ at 2.7 Å", "on_the_relaxed_bare_face": "each element's outermost atom lies at a depth of 0.0 Å for Se and 0.3 Å for Mn", "space_group_note": "The group is that without the spins. The cell was relaxed in a magnetic order of lower symmetry.", "hse06_gap_eV": 2.2, "r2scan_rvv10_gap_without_spin_orbit_coupling_eV": 1.45, "spin_orbit_coupling_included": true, "bare_ionisation_energy_eV": 4.96, "bare_electron_affinity_eV": 2.76}, "film": {"formula": "HgF2", "space_group": "Fm-3m", "lattice_lengths_A": [5.54, 5.54, 5.54], "face": "(100)", "cells_in_the_ending": 1, "outer_planes_before_relaxing": "F, Hg at 1.4 Å, F₂ at 2.8 Å (the cut goes through a plane of F₂, and leaves it partly filled, with F)", "on_the_relaxed_bare_face": "each element's outermost atom lies at a depth of 0.0 Å for F and 1.0 Å for Hg", "note": "The lattice lengths are the unstrained crystal's, and the bare levels the strained film's.", "hse06_gap_eV": 2.48, "r2scan_rvv10_gap_without_spin_orbit_coupling_eV": 1.44, "spin_orbit_coupling_included": true, "bare_ionisation_energy_eV": 9.16, "bare_electron_affinity_eV": 6.68}, "fit": "2 cells of HgF₂(100) on 1 of MnSe(100), with [011] along [011], in 29.1 Å² and 84 atoms; the film is strained by −2.5% and −2.6% in the plane and +2.7% along its normal", "values": {"valence_offset_eV": -1.97, "conduction_offset_eV": -1.68, "work_of_separation_J_per_m2": 1.97, "shortest_distance_across_A": 1.94, "interface_dipole_eV": 2.24, "alignment": "staggered (type II), with the lower conduction edge in HgF₂ and the higher valence edge in MnSe"}, "standard_errors": {"valence_offset_eV": 0.2, "conduction_offset_eV": 0.2, "interface_dipole_eV": 0.2}, "definitions": {"valence_offset_eV": "The film's valence edge less the substrate's.", "conduction_offset_eV": "The film's conduction edge less the substrate's.", "work_of_separation_J_per_m2": "The energy to part the interface into two relaxed slabs, with the film still strained.", "shortest_distance_across_A": "The shortest distance between an atom of the substrate and one of the film.", "interface_dipole_eV": "How far joining raises the film's levels against the substrate's, from where a common vacuum level puts them.", "standard_errors": "Rough allowances for tied endings, a field in a slab, charge in r²SCAN's bands or a semimetal's gap on the k-mesh. They aren't statistical, and leave out the method's own error."}, "search": ["the learned potential PET-MAD, with D3's dispersion, relaxed 32 placings, and has a work of separation of 2.16 J/m² for this one", "MnSe ends, before relaxing and in one cell of its face, in Mn₂Se₂, Mn₂Se₂ at 2.7 Å", "HgF₂ ends, before relaxing and in one cell of its face, in F, Hg at 1.4 Å, F₂ at 2.8 Å (the cut goes through a plane of F₂, and leaves it partly filled, with F)", "the potential has no spin, and was given Mg in place of Mn"], "other_endings": [], "bonding": "shortest distance across 1.94 Å (F–Mn, the film's atom first); contacts within 1.17 times their covalent radii and 0.7 Å of both atoms' shortest: F–Mn 6.9 per nm² at 1.94 Å, Hg–Se 6.9 per nm² at 2.62 Å", "magnetism": ["bulk MnSe is antiferromagnetic, with 4.4 µB on Mn, which came lowest from 3 collinear starts in VASP's r²SCAN before it was relaxed, by 59 meV for each magnetic atom; longer and non-collinear orders weren't tried, and the real crystal's may differ", "in our DFT code's spheres, which differ from VASP's, its magnetic atoms nearest the interface have 3.8 µB on Mn, against 4.3 µB on Mn at the bare face; inside the slab they have 4.4 µB on Mn", "MnSe's cells are counted as magnetic ones, and its slab's moments needn't cancel", "MnSe's spin–orbit shifts are for one arbitrary direction of its spins", "with spins started as in the bulk, the joined cell has 0.0 µB, and its parts 0.0"], "moments_of_the_structures_atoms_bohr_magnetons": [4.36, 0.02, -4.36, -0.02, 4.38, -0.01, -4.38, 0.01, 4.36, 0.0, -4.36, -0.0, 4.35, -0.0, -4.35, 0.0, 4.35, 0.0, -4.35, -0.0, 4.35, -0.0, -4.35, 0.0, 4.35, 0.0, -4.35, -0.0, 4.36, -0.0, -4.37, 0.0, 3.81, -0.01, -3.81, 0.01, -0.0, -0.0, -0.0, -0.0, -0.0, -0.0, -0.0, -0.0, -0.0, -0.0, -0.0, 0.0, -0.0, -0.0, -0.0, 0.0, 0.0, 0.0, 0.0, -0.0, -0.0, 0.0, 0.01, -0.06, -0.0, -0.0, -0.0, -0.0, -0.0, -0.0, -0.0, -0.0, -0.0, -0.0, -0.0, -0.0, 0.0, 0.0, 0.0, -0.0, -0.0, -0.0, -0.0, 0.0, 0.0, -0.0, -0.01, 0.06], "structure": {"cell_A": [[3.82, 0.0, 0.0], [0.0, 7.63, 0.0], [0.0, 0.0, 60.48]], "symbols": "Mn Se Mn Se Mn Se Mn Se Mn Se Mn Se Mn Se Mn Se Mn Se Mn Se Mn Se Mn Se Mn Se Mn Se Mn Se Mn Se Mn Se Mn Se F Hg F F Hg F F Hg F F Hg F F Hg F F Hg F F Hg F F Hg F F Hg F F Hg F F Hg F F Hg F F Hg F F Hg F F Hg F F Hg F", "substrate_atoms": 36, "positions_from_the_learned_potential_A": [[3.82, 7.61, 7.72], [1.91, 1.88, 7.5], [3.82, 3.79, 7.72], [1.91, 5.69, 7.5], [1.91, 1.88, 10.25], [3.82, 3.79, 10.36], [1.91, 5.7, 10.25], [3.82, 7.6, 10.36], [0.0, 3.79, 13.06], [1.91, 5.7, 13.06], [0.0, 7.6, 13.06], [1.91, 1.88, 13.06], [1.91, 5.7, 15.76], [0.0, 7.61, 15.76], [1.91, 1.88, 15.76], [0.0, 3.79, 15.76], [-0.0, 7.61, 18.46], [1.91, 1.89, 18.46], [0.0, 3.8, 18.46], [1.91, 5.7, 18.46], [1.91, 1.89, 21.16], [0.0, 3.8, 21.16], [1.91, 5.71, 21.16], [-0.0, 7.62, 21.16], [-0.0, 3.81, 23.86], [1.91, 5.71, 23.86], [-0.0, 7.62, 23.86], [1.91, 1.9, 23.86], [1.91, 5.72, 26.59], [0.0, 7.62, 26.59], [1.91, 1.9, 26.59], [0.0, 3.81, 26.59], [0.01, 7.63, 29.42], [1.92, 1.9, 29.35], [0.01, 3.81, 29.42], [1.92, 5.71, 29.35], [3.81, 5.77, 52.98], [0.0, 3.85, 51.89], [1.91, 3.81, 50.56], [0.01, 5.71, 50.32], [1.92, 5.72, 49.02], [0.01, 5.72, 47.59], [1.92, 3.81, 47.59], [0.01, 3.81, 46.17], [1.92, 3.81, 44.75], [0.01, 5.72, 44.75], [1.92, 5.72, 43.32], [0.01, 5.72, 41.9], [1.92, 3.81, 41.9], [0.01, 3.81, 40.48], [1.92, 3.81, 39.06], [0.01, 5.72, 39.06], [1.92, 5.72, 37.63], [0.01, 5.72, 36.21], [1.92, 3.81, 36.2], [0.01, 3.81, 34.8], [1.92, 3.81, 33.37], [0.0, 5.72, 33.38], [1.91, 5.72, 31.99], [0.01, 3.81, 31.27], [3.81, 1.95, 52.98], [0.0, 0.03, 51.89], [1.91, 7.62, 50.56], [0.01, 1.9, 50.32], [1.92, 1.9, 49.02], [0.01, 1.91, 47.59], [1.92, 7.63, 47.59], [0.01, 7.63, 46.17], [1.92, 7.63, 44.75], [0.01, 1.91, 44.75], [1.92, 1.91, 43.32], [0.01, 1.91, 41.9], [1.92, 7.63, 41.9], [0.01, 7.63, 40.48], [1.92, 7.63, 39.06], [0.01, 1.91, 39.06], [1.92, 1.91, 37.63], [0.01, 1.91, 36.21], [1.92, 7.63, 36.2], [0.01, 7.63, 34.8], [1.91, 7.63, 33.38], [0.01, 1.91, 33.37], [1.91, 1.9, 31.98], [0.01, 7.63, 31.27]], "relaxed_positions_A": [[3.82, 7.61, 7.72], [1.91, 1.88, 7.5], [3.82, 3.79, 7.72], [1.91, 5.69, 7.5], [1.91, 1.88, 10.25], [3.82, 3.79, 10.36], [1.91, 5.7, 10.25], [3.82, 7.6, 10.36], [0.0, 3.79, 13.06], [1.91, 5.7, 13.06], [0.0, 7.6, 13.06], [1.91, 1.88, 13.06], [1.91, 5.7, 15.76], [0.0, 7.61, 15.76], [1.91, 1.88, 15.76], [0.0, 3.79, 15.76], [0.0, 7.61, 18.46], [1.91, 1.89, 18.46], [0.0, 3.8, 18.46], [1.91, 5.7, 18.46], [1.91, 1.89, 21.16], [0.0, 3.8, 21.16], [1.91, 5.71, 21.16], [0.0, 7.62, 21.16], [0.0, 3.81, 23.86], [1.91, 5.71, 23.86], [0.0, 7.62, 23.86], [1.91, 1.9, 23.86], [1.91, 5.71, 26.58], [0.0, 7.62, 26.58], [1.91, 1.9, 26.57], [0.0, 3.81, 26.58], [0.01, 7.64, 29.33], [1.92, 1.91, 29.34], [0.01, 3.82, 29.32], [1.92, 5.73, 29.34], [3.8, 5.77, 52.96], [0.0, 3.85, 51.87], [1.91, 3.81, 50.53], [0.01, 5.71, 50.29], [1.92, 5.72, 48.99], [0.01, 5.72, 47.56], [1.92, 3.81, 47.56], [0.01, 3.81, 46.14], [1.92, 3.81, 44.72], [0.01, 5.72, 44.72], [1.92, 5.72, 43.3], [0.01, 5.72, 41.87], [1.92, 3.81, 41.87], [0.01, 3.81, 40.45], [1.92, 3.81, 39.03], [0.01, 5.72, 39.03], [1.92, 5.72, 37.61], [0.01, 5.72, 36.19], [1.92, 3.81, 36.2], [0.01, 3.81, 34.78], [1.92, 3.8, 33.36], [0.01, 5.72, 33.37], [1.92, 5.72, 31.96], [0.01, 3.82, 31.26], [3.8, 1.95, 52.96], [0.0, 0.03, 51.87], [1.91, 7.62, 50.53], [0.01, 1.9, 50.29], [1.92, 1.9, 48.99], [0.01, 1.91, 47.56], [1.92, 7.63, 47.56], [0.01, 7.63, 46.14], [1.92, 7.63, 44.72], [0.01, 1.91, 44.72], [1.92, 1.91, 43.3], [0.01, 1.91, 41.87], [1.92, 7.63, 41.87], [0.01, 7.63, 40.45], [1.92, 7.63, 39.03], [0.01, 1.91, 39.03], [1.92, 1.91, 37.61], [0.01, 1.91, 36.19], [1.92, 7.63, 36.2], [0.01, 7.63, 34.78], [1.92, 7.63, 33.37], [0.0, 1.9, 33.37], [1.92, 1.9, 31.95], [0.0, 7.63, 31.27]], "largest_force_eV_per_A": 0.063}, "notes_on_the_results": {"warnings": ["HgF₂'s bare levels, and so the dipole, are those of its partly filled plane, and may be far from a real surface's. So may the line-up, where the crystals hardly bond.", "In r²SCAN's narrower gaps the two crystals' bands overlap, so charge that passes between them may make the offsets too small.", "The joined cell has rearranged, moving an atom of F in HgF₂ by 2.1 Å, and another search could end elsewhere."]}, "run_times": ["structure search with the learned potential PET-MAD and D3 (84 atoms): 283 s on 16 vCPUs (AMD EPYC).", "r²SCAN+rVV10 potentials and edges of a bulk crystal in our DFT code, 2 runs (3 to 4 atoms): 5 to 10 s each on 16 vCPUs (AMD EPYC).", "HSE06 band edges of a bulk crystal in our DFT code, 2 runs (3 to 4 atoms): 7 to 18 s each on 16 vCPUs (AMD EPYC).", "r²SCAN+rVV10 relaxation of a slab in our DFT code, 3 runs (36 to 84 atoms): 54 to 328 s each on 16 vCPUs (AMD EPYC, Intel Xeon).", "r²SCAN+rVV10 single point of a slab in our DFT code, 3 runs (36 to 84 atoms): 28 to 263 s each on 16 vCPUs (AMD EPYC, Intel Xeon)."]}